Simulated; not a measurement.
{"material": "amorphous Si₈₄Al₁₀Sc₆ oxynitride with 9% N", "family": "silicate, aluminate and oxynitride glasses", "design": {"Al": 10, "Mg": 0, "Sr": 0, "La": 0, "Y": 0, "Sc": 6, "Ta": 0, "Ti": 0, "nitrogen": 9}, "nominal_atomic_percent": {"Si": 29.61, "Al": 3.52, "Sc": 2.12, "O": 58.93, "N": 5.83}, "method": "One small cell of this glass, which a learned potential quenched from the melt. r²SCAN in the DFT code relaxed the atoms without spin, in a cell whose volume the potential had set, and HSE06 was run on the result. A gap lies between a cell's highest filled and lowest empty levels at Γ, so tail and defect states count. The formation energy is from the elements' crystals and O₂ and N₂ molecules, with no correction. The quench is many orders of magnitude faster than any real melt's, and the glass has no hydrogen or pores, so a deposited film may be denser or lighter. This composition may crystallise, unmix or lose nitrogen when it is really melted.", "check_against_measurements": "None of these values has been checked against measurements.", "atoms_in_the_cell": {"Al": 3, "N": 5, "O": 48, "Sc": 2, "Si": 24}, "shows_crystalline_order": false, "formation_energy_ev_per_atom": -2.736, "r2scan_gap_ev": 4.093, "hse06_gap_ev": 5.041, "relaxation": {"converged": true, "steps": 7, "energy_change_ev": -0.121, "largest_force_left_ev_per_angstrom": 0.044}, "structure_from_the_learned_potential": {"cubic_cell_side_angstrom": 10.478, "positions_angstrom": {"Al": [[0.235, 4.257, 8.528], [1.672, 6.862, 3.403], [5.916, 9.866, 4.159]], "N": [[5.807, 3.152, 5.616], [9.354, 0.45, 9.531], [3.693, 2.002, 7.182], [4.934, 3.613, 9.128], [6.886, 3.882, 0.131]], "O": [[8.605, 0.811, 6.89], [3.341, 6.83, 3.823], [1.174, 5.69, 2.117], [3.253, 9.874, 7.204], [7.818, 6.754, 5.99], [9.927, 7.307, 1.035], [1.407, 1.004, 6.164], [3.738, 9.739, 0.616], [2.076, 7.349, 0.262], [6.742, 4.92, 7.51], [7.217, 6.995, 1.49], [9.737, 8.32, 6.002], [4.735, 7.415, 0.752], [8.756, 7.332, 3.574], [7.165, 1.818, 8.819], [4.04, 7.536, 6.363], [1.628, 0.656, 8.753], [0.86, 6.558, 4.93], [5.537, 8.226, 4.309], [7.718, 9.502, 4.948], [5.662, 1.211, 0.299], [0.825, 2.021, 0.279], [9.651, 2.865, 8.356], [6.347, 6.398, 9.543], [9.982, 0.267, 4.614], [9.578, 5.294, 7.535], [1.98, 3.869, 8.349], [0.394, 5.108, 10.182], [1.543, 9.077, 5.166], [8.837, 2.566, 1.504], [1.014, 8.366, 2.688], [1.899, 0.544, 3.555], [9.105, 9.65, 1.832], [3.523, 2.406, 4.46], [4.043, 4.737, 7.024], [5.756, 10.342, 2.456], [1.594, 7.723, 7.34], [5.224, 0.532, 5.252], [1.585, 3.038, 2.777], [6.954, 3.65, 3.049], [3.695, 8.075, 8.943], [8.206, 4.208, 5.404], [8.84, 5.084, 1.899], [7.786, 1.647, 4.53], [6.833, 8.973, 10.338], [5.463, 5.794, 5.126], [0.841, 9.783, 0.414], [3.693, 1.54, 1.964]], "Sc": [[7.905, 0.021, 0.5], [0.267, 3.455, 1.43]], "Si": [[7.2, 3.167, 4.604], [1.089, 0.103, 4.857], [0.063, 9.003, 1.591], [8.661, 6.704, 2.08], [2.66, 1.94, 3.174], [5.44, 4.678, 6.258], [8.57, 0.481, 5.327], [4.523, 7.127, 4.848], [0.808, 7.818, 5.905], [3.146, 8.292, 7.45], [6.083, 2.497, 9.849], [0.881, 6.333, 0.672], [3.522, 3.522, 8.012], [7.793, 3.777, 1.632], [8.272, 5.307, 6.623], [8.76, 1.529, 8.379], [4.653, 0.393, 1.377], [2.471, 0.789, 7.389], [8.461, 7.933, 5.078], [3.492, 8.197, 0.062], [6.195, 4.836, 9.274], [4.558, 1.94, 5.629], [6.286, 7.529, 0.268], [0.521, 0.66, 9.974]]}}, "structure_relaxed_by_dft": {"cubic_cell_side_angstrom": 10.478, "positions_angstrom": {"Al": [[0.244, 4.259, 8.519], [1.674, 6.85, 3.408], [5.905, 9.853, 4.164]], "N": [[5.806, 3.141, 5.606], [9.391, 0.457, 9.554], [3.683, 1.999, 7.179], [4.94, 3.589, 9.136], [6.897, 3.883, 0.135]], "O": [[8.623, 0.835, 6.9], [3.356, 6.842, 3.788], [1.18, 5.685, 2.102], [3.236, 9.868, 7.185], [7.837, 6.747, 5.968], [9.93, 7.327, 1.014], [1.398, 0.995, 6.189], [3.731, 9.742, 0.603], [2.063, 7.37, 0.279], [6.747, 4.924, 7.495], [7.199, 7.041, 1.46], [9.736, 8.343, 5.967], [4.712, 7.417, 0.743], [8.734, 7.35, 3.553], [7.193, 1.778, 8.895], [4.005, 7.531, 6.339], [1.646, 0.678, 8.777], [0.861, 6.551, 4.932], [5.562, 8.202, 4.311], [7.717, 9.512, 4.944], [5.668, 1.217, 0.336], [0.867, 2.038, 0.304], [9.664, 2.866, 8.364], [6.309, 6.392, 9.535], [9.992, 0.265, 4.611], [9.576, 5.309, 7.527], [1.992, 3.854, 8.368], [0.404, 5.123, 10.167], [1.564, 9.068, 5.176], [8.882, 2.606, 1.487], [0.984, 8.363, 2.702], [1.902, 0.547, 3.572], [9.085, 9.641, 1.776], [3.526, 2.39, 4.471], [4.056, 4.718, 7.034], [5.717, 10.313, 2.466], [1.565, 7.719, 7.331], [5.212, 0.51, 5.259], [1.586, 3.046, 2.83], [6.979, 3.635, 3.046], [3.671, 8.07, 8.933], [8.193, 4.2, 5.417], [8.816, 5.128, 1.899], [7.799, 1.641, 4.524], [6.784, 8.977, 10.269], [5.444, 5.776, 5.126], [0.878, 9.811, 0.459], [3.672, 1.531, 1.971]], "Sc": [[7.899, 0.009, 0.438], [0.316, 3.45, 1.45]], "Si": [[7.202, 3.156, 4.604], [1.101, 0.099, 4.879], [0.06, 8.997, 1.582], [8.64, 6.742, 2.049], [2.656, 1.935, 3.186], [5.451, 4.664, 6.259], [8.587, 0.485, 5.339], [4.52, 7.117, 4.841], [0.802, 7.821, 5.889], [3.112, 8.286, 7.432], [6.088, 2.484, 9.876], [0.88, 6.33, 0.664], [3.526, 3.511, 8.008], [7.824, 3.793, 1.634], [8.269, 5.309, 6.623], [8.782, 1.528, 8.4], [4.637, 0.387, 1.39], [2.466, 0.785, 7.399], [8.461, 7.939, 5.062], [3.478, 8.208, 0.048], [6.19, 4.822, 9.311], [4.556, 1.926, 5.634], [6.254, 7.547, 0.244], [0.553, 0.669, 10.003]]}}, "run_times": ["a learned potential's quench at 7 K/ps in LAMMPS, 4 melts to a run, 4 runs (400 atoms): 5,335 to 5,627 s each on 4 vCPUs (AMD EPYC).", "a learned potential's quench of 6 small cells in LAMMPS (82 atoms): 300 s on 4 vCPUs (AMD EPYC).", "r²SCAN relaxation, 6 runs (80 to 82 atoms): 27 to 98 s each on 16 vCPUs (AMD EPYC, Intel Xeon).", "r²SCAN single point, 6 runs (80 to 82 atoms): 5 to 24 s each on 16 vCPUs (AMD EPYC, Intel Xeon).", "HSE06 single point, 6 runs (80 to 82 atoms): 15 to 25 s each on 16 vCPUs (AMD EPYC, Intel Xeon)."]}